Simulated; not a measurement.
{"property": "nucleation of a metal on a surface: a small cluster, flat against heaped", "metal": "Ag", "atoms": 5, "substrate": "a free monolayer of MoS₂, with one top S in 16 missing", "series": ["Ag clusters on a free monolayer of MoS₂, with one top S in 16 missing, by the number of atoms", "Clusters of 5 atoms on a free monolayer of MoS₂, with one top S in 16 missing, by the metal", "Clusters of 5 Ag atoms, by the substrate"], "slab": "The sheet has the bulk crystal's lattice, and one atom is held so that it can't drift. Its cell has 47 atoms.", "method": "Plane-wave PAW DFT, with a dipole correction, a 2×2 k-mesh and 0.03 eV of Gaussian smearing, from which the energies are extrapolated to none. r²SCAN+rVV10 (cutoff 450 eV) chose the structures. PBEsol (420 eV) and rev-vdW-DF2 (420 eV) relaxed those again wherever they give a value, with no wider search. All are on r²SCAN+rVV10's lattice. In the DFT code each final energy had a search for lower electronic states with collinear spins, which doesn't try every magnetic order. There is no spin–orbit, zero-point or thermal term, and no vibrations were calculated. The free atom is in each method's lowest state, which needn't be the real atom's.", "search": "The learned potentials PET-MAD-S v1.6.0 and PET-OMat-S v1.0.0 (with D3) and a third one relaxed 470 random, grown and altered starts, and any that split or came within 4.3 Å of its periodic image was dropped. r²SCAN+rVV10 at 450 eV on a 1×1 k-mesh shifted off Γ began to relax 20 of their low structures, and went on with 5, of which 3 had the full settings. A potential also chose some of the relaxations' steps, but every structure here ends on DFT's own forces (at most 0.06 eV/Å, or 0.08 in the other relaxed methods).", "definitions": "A cluster is heaped if an atom sits on top of others, or stands over 1.2 Å above one and clearly further from the slab, so an upright one counts. Any other is called flat, and can be tilted, puckered or even three-dimensional. Either may be a saddle. One under which a bond of the slab has parted counts apart, as reacted. Reactions, alloying and defects weren't searched for. But for their difference, the energies are of the lower of flat and heaped, and a positive binding is a gain.", "known_errors": "This method missed our own marks against measurements. In r²SCAN+rVV10, dimers' binding on metals had a median error of 47% (0.09 eV; always guessing the measured median gives 34%), too strong in 6 of 14, with the right sign in 10 of 11 changes over 0.1 eV. Lone atoms' binding, nearly all on metals, had a median error of 26% (0.53 eV; always guessing the measured median gives 15%), too strong in 21 of 26, with the right sign in 48 of 62 changes over 0.1 eV. Whether the flat cluster of six is the lower gave the observed wetting in 50 of 59 pairs, and wrongly said 'wets' in 9 and 'does not wet' in 0, while guessing that metals alone are wetted gets 50. No nitride, silica or passivated face was among these. A search of twice the effort from another seed, on 25 random pairs of this sort, ended over 0.1 eV lower for 8 of 129 structures and as much higher for 1 (by at most 1.2 eV, or 11% of that one's binding against free atoms). It found 6 forms that the first hadn't, and missed 3. With a denser mesh (and a metal one layer thicker) or a wider sheet, the binding per atom of 12 clusters of four against free atoms moved by at most 0.09 eV (2%). Heaped less flat moved by at most 0.11 eV (10% of its mean size), but for one case whose new search missed the lowest heap, by 2.0 eV.", "doubts": ["The lone adatom sits in the cell's one vacancy, so a binding against lone adatoms or smaller clusters sets one cluster on one vacancy against parts that each have their own. It's far weaker than the binding of an atom that arrives over the perfect sheet, and a negative value doesn't mean that the atoms repel."], "note": "Its flat form's atoms differ in height by 1.9 Å, so that form isn't a level layer.", "energies_eV": {"heaped less flat, for the whole cluster (positive if flat is lower)": {"r²SCAN+rVV10": -0.48, "PBEsol": -0.55, "rev-vdW-DF2": -0.51}, "binding per atom, against lone adatoms": {"r²SCAN+rVV10": -0.54, "PBEsol": -0.49, "rev-vdW-DF2": -0.44}, "binding of the last atom, against a lone adatom": {"r²SCAN+rVV10": -0.78, "PBEsol": -0.62, "rev-vdW-DF2": -0.49}, "energy per atom over the bulk metal": {"r²SCAN+rVV10": 1.05, "PBEsol": 1.01, "rev-vdW-DF2": 0.93}, "binding per atom, against free atoms": {"r²SCAN+rVV10": 2.12, "PBEsol": 2.08, "rev-vdW-DF2": 1.84}, "binding against two clusters, of 3 and 2 atoms": {"r²SCAN+rVV10": 0.12, "PBEsol": 0.21, "rev-vdW-DF2": 0.0}}, "agreement_on_the_sign": {"heaped less flat, for the whole cluster (positive if flat is lower)": "all 3 methods agree", "binding per atom, against lone adatoms": "all 3 methods agree"}, "structures_in_r²SCAN+rVV10": {"surface_cell_ang": [[12.69, 0.0], [-6.35, 10.99]], "flat": {"shape": "three-dimensional", "raised_atoms": 0, "distances_between_neighbours_ang": [2.68, 2.68, 2.69, 2.7, 2.71, 2.72, 2.87, 2.88], "each_atom's_nearest_in_the_slab_ang": ["Mo 2.78, Mo 2.78, Mo 2.78, S 3.15, S 3.16, S 3.16", "S 2.68", "S 2.66", "S 2.68", "S 2.65"], "heights_over_the_clean_slab's_highest_atom_but_H_ang": [0.43, 2.31, 2.27, 2.31, 2.27], "largest_move_of_a_slab_atom_but_H_ang": 0.13, "bader_charge_e": 0.72, "atoms'_Hirshfeld_moments_muB": [0.1, -0.2, -0.2, -0.2, -0.2], "moment_of_the_cell_muB": 1.0, "highest_filled_and_lowest_empty_level_on_the_mesh_from_the_vacuum_eV": [-4.1, -3.79], "binding_within_the_cluster_lifted_off_and_frozen_eV": 6.37, "binding_of_that_frozen_cluster_to_the_slab_eV": 3.76, "distance_to_its_periodic_image_ang": 9.0, "atoms_from_its_middle_ang": ["Ag 0.01 0.00 -1.49", "Ag 1.86 0.52 0.40", "Ag -0.40 1.96 0.35", "Ag -1.87 -0.52 0.39", "Ag 0.40 -1.95 0.35"], "nearest_slab_atoms_ang": ["S 1.55 -2.72 -1.92", "S -1.56 2.72 -1.92", "S 3.12 0.02 -1.91", "S -3.13 -0.01 -1.92", "Mo -1.61 0.93 -3.54", "Mo 1.61 0.94 -3.55", "Mo -0.01 -1.86 -3.55", "S -1.57 -2.74 -1.95", "S 1.58 2.74 -1.95"]}, "heaped": {"shape": "three-dimensional", "raised_atoms": 1, "distances_between_neighbours_ang": [2.68, 2.69, 2.71, 2.75, 2.8, 2.81, 2.82, 2.83, 2.85], "each_atom's_nearest_in_the_slab_ang": ["Mo 2.79, Mo 2.86, S 2.96, Mo 3.00, S 3.05, S 3.15", "S 2.49", "S 2.53", "S 4.42", "S 2.63, S 2.78"], "heights_over_the_clean_slab's_highest_atom_but_H_ang": [0.55, 2.16, 2.15, 3.4, 2.08], "largest_move_of_a_slab_atom_but_H_ang": 0.12, "bader_charge_e": 0.72, "atoms'_Hirshfeld_moments_muB": [0.1, -0.1, -0.2, -0.2, -0.2], "moment_of_the_cell_muB": 1.0, "highest_filled_and_lowest_empty_level_on_the_mesh_from_the_vacuum_eV": [-4.04, -3.86], "binding_within_the_cluster_lifted_off_and_frozen_eV": 6.49, "binding_of_that_frozen_cluster_to_the_slab_eV": 4.12, "distance_to_its_periodic_image_ang": 8.8, "atoms_from_its_middle_ang": ["Ag -0.39 -0.51 -1.52", "Ag 0.92 1.30 0.09", "Ag -1.91 1.23 0.08", "Ag -0.44 -0.65 1.33", "Ag 1.81 -1.37 0.01"], "nearest_slab_atoms_ang": ["S 1.33 2.38 -2.12", "S -1.84 2.40 -2.16", "S 2.91 -0.35 -2.15", "S 1.34 -3.07 -2.13", "Mo -0.23 -2.20 -3.74", "Mo -1.85 0.58 -3.73", "S -1.80 -3.04 -2.12", "Mo 1.35 0.57 -3.71", "S -3.38 -0.33 -2.12"]}}, "lone_adatom": {"binding_against_the_free_atom_eV": {"r²SCAN+rVV10": 2.67, "PBEsol": 2.57, "rev-vdW-DF2": 2.28}, "in_r²SCAN+rVV10": {"each_atom's_nearest_in_the_slab_ang": ["Mo 2.79, Mo 2.82, Mo 2.82, S 3.12, S 3.12, S 3.19"], "heights_over_the_clean_slab's_highest_atom_but_H_ang": [0.51], "largest_move_of_a_slab_atom_but_H_ang": 0.12, "bader_charge_e": 0.14, "atoms'_Hirshfeld_moments_muB": [0.1], "moment_of_the_cell_muB": 1.0, "highest_filled_and_lowest_empty_level_on_the_mesh_from_the_vacuum_eV": [-4.88, -4.52]}}, "free_atom's_unpaired_electrons": {"r²SCAN+rVV10": 1.0, "PBEsol": 1.0, "rev-vdW-DF2": 1.0, "HSE06+D3(BJ)": 1.0}, "bulk_metal_cohesive_energy_eV": {"r²SCAN+rVV10": 3.17, "PBEsol": 3.09, "rev-vdW-DF2": 2.77}, "clean_slab_in_r²SCAN+rVV10": {"band_edges_from_the_vacuum_on_a_3x3_mesh_through_Gamma_eV": [-6.02, -4.85]}, "other_runs": "Those of the lone adatom, the clean slab and the other references are in this pair's record of two atoms, and each smaller cluster's in its own.", "run_times": ["relaxations with a learned potential, and not DFT, 5 runs (52 atoms): 1 to 18 s each on one shared H100.", "search for a cluster's structures on the learned potential PET-MAD-S v1.6.0 (52 atoms): 182 s on 8 vCPUs (AMD EPYC).", "search for a cluster's structures on the learned potential PET-OMat-S v1.0.0 (52 atoms): 151 s on 8 vCPUs (AMD EPYC).", "r²SCAN+rVV10 points of a first look at a cluster, in the DFT code, 9 runs (52 atoms): 53 to 203 s each on 8 vCPUs (AMD EPYC, AMD EPYC 9755, Intel Xeon).", "r²SCAN+rVV10 points of a first look at a cluster (first steps chosen on PET-MAD-S v1.6.0, corrected to them), in the DFT code, 7 runs (52 atoms): 63 to 264 s each on 8 vCPUs (AMD EPYC, AMD EPYC 9755, Intel Xeon).", "r²SCAN+rVV10 points of a first look at a cluster (first steps chosen on PET-OMat-S v1.0.0, corrected to them), in the DFT code, 4 runs (52 atoms): 79 to 152 s each on 8 vCPUs (AMD EPYC, AMD EPYC 9755).", "r²SCAN+rVV10 points that relax a cluster (first steps chosen on PET-MAD-S v1.6.0, corrected to them), in the DFT code, 2 runs (52 atoms): 58 to 60 s each on 8 vCPUs (AMD EPYC, Intel Xeon).", "r²SCAN+rVV10 points that relax a cluster (first steps chosen on PET-OMat-S v1.0.0, corrected to them), in the DFT code (52 atoms): 55 s on 8 vCPUs (AMD EPYC).", "r²SCAN+rVV10 points that relax a cluster, in the DFT code, 2 runs (52 atoms): 113 to 147 s each on 8 vCPUs (AMD EPYC).", "r²SCAN+rVV10 points that relax a cluster, with the search for lower states (first steps chosen on PET-MAD-S v1.6.0, corrected to them), in the DFT code, 2 runs (52 atoms): 352 to 914 s each on 16 vCPUs (AMD EPYC, Intel Xeon).", "r²SCAN+rVV10 points that relax a cluster, with the search for lower states (first steps chosen on PET-OMat-S v1.0.0, corrected to them), in the DFT code (52 atoms): 671 s on 16 vCPUs (Intel Xeon).", "PBEsol points that relax a cluster, with the search for lower states (first steps chosen on PET-MAD-S v1.6.0, corrected to them), in the DFT code (52 atoms): 143 s on 16 vCPUs (AMD EPYC).", "rev-vdW-DF2 points that relax a cluster, with the search for lower states (first steps chosen on PET-MAD-S v1.6.0, corrected to them), in the DFT code (52 atoms): 559 s on 16 vCPUs (AMD EPYC).", "r²SCAN+rVV10 single points of a cluster lifted off its slab, with the search for lower states, in the DFT code, 2 runs (5 atoms): 92 to 215 s each on 8 vCPUs (AMD EPYC 9755, Intel Xeon).", "PBEsol points that relax a cluster, with the search for lower states (first steps chosen on PET-OMat-S v1.0.0, corrected to them), in the DFT code (52 atoms): 147 s on 16 vCPUs (AMD EPYC).", "rev-vdW-DF2 points that relax a cluster, with the search for lower states (first steps chosen on PET-OMat-S v1.0.0, corrected to them), in the DFT code (52 atoms): 160 s on 16 vCPUs (AMD EPYC)."]}